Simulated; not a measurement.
{"material": "amorphous Si₆₁Y₃₉ oxide", "family": "silicate, aluminate and oxynitride glasses", "design": {"Al": 0, "Mg": 0, "Sr": 0, "La": 0, "Y": 39, "Sc": 0, "Ta": 0, "Ti": 0, "nitrogen": 0}, "nominal_atomic_percent": {"Si": 21.75, "Y": 13.9, "O": 64.35}, "method": "One small cell of this glass, which a learned potential quenched from the melt. r²SCAN in the DFT code relaxed the atoms without spin, in a cell whose volume the potential had set, and HSE06 was run on the result. A gap lies between a cell's highest filled and lowest empty levels at Γ, so tail and defect states count. The formation energy is from the elements' crystals and O₂ and N₂ molecules, with no correction. The quench is many orders of magnitude faster than any real melt's, and the glass has no hydrogen or pores, so a deposited film may be denser or lighter. This composition may crystallise or unmix when it is really melted.", "check_against_measurements": "None of these values has been checked against measurements.", "atoms_in_the_cell": {"O": 51, "Si": 18, "Y": 10}, "shows_crystalline_order": false, "formation_energy_ev_per_atom": -3.201, "r2scan_gap_ev": 5.007, "hse06_gap_ev": 6.086, "relaxation": {"converged": true, "steps": 8, "energy_change_ev": -0.107, "largest_force_left_ev_per_angstrom": 0.011}, "structure_from_the_learned_potential": {"cubic_cell_side_angstrom": 10.304, "positions_angstrom": {"O": [[10.235, 0.11, 1.368], [6.215, 8.001, 6.276], [9.016, 9.059, 5.4], [3.718, 2.294, 0.446], [3.464, 0.419, 2.485], [5.347, 0.315, 0.768], [9.628, 1.969, 5.055], [8.111, 0.893, 2.684], [2.29, 5.884, 7.657], [5.901, 1.138, 5.477], [1.925, 7.112, 4.754], [7.772, 4.23, 2.892], [5.719, 3.012, 7.205], [5.562, 8.345, 9.537], [6.384, 6.065, 0.769], [8.971, 2.464, 8.135], [8.082, 6.962, 9.259], [6.936, 8.775, 3.945], [4.484, 7.973, 1.266], [0.083, 4.773, 3.02], [3.118, 9.601, 9.934], [0.989, 7.039, 9.588], [10.298, 7.129, 7.161], [1.316, 8.229, 1.621], [6.977, 0.776, 7.887], [9.491, 10.1, 8.446], [1.135, 9.656, 3.807], [4.166, 0.889, 7.426], [7.764, 4.333, 9.535], [9.502, 2.776, 1.429], [4.849, 5.417, 7.159], [2.985, 5.738, 2.539], [5.012, 2.457, 2.708], [4.093, 3.869, 5.101], [9.092, 5.511, 1.02], [1.879, 1.508, 6.237], [4.338, 9.239, 4.677], [8.187, 1.093, 10.277], [6.511, 4.482, 5.131], [1.677, 3.946, 0.229], [10.278, 4.795, 8.58], [1.892, 2.599, 4.031], [8.261, 4.911, 7.047], [1.964, 1.653, 8.919], [1.921, 9.653, 7.568], [8.449, 6.628, 4.775], [9.288, 8.371, 2.83], [5.099, 6.858, 3.981], [3.442, 3.741, 8.609], [0.63, 4.0, 5.799], [4.123, 6.068, 9.648]], "Si": [[2.531, 0.845, 7.611], [8.83, 4.071, 8.307], [9.163, 4.218, 2.076], [5.311, 4.196, 6.162], [4.403, 1.407, 1.592], [8.948, 1.233, 1.383], [3.674, 5.29, 8.274], [2.626, 2.931, 9.776], [8.443, 0.984, 8.674], [8.427, 8.104, 4.177], [4.573, 9.333, 0.17], [5.702, 1.401, 7.08], [5.587, 8.178, 4.82], [0.769, 6.18, 8.226], [5.2, 7.006, 0.109], [0.347, 9.225, 2.478], [7.842, 5.778, 10.277], [0.865, 2.458, 5.277]], "Y": [[7.902, 0.642, 4.716], [2.138, 4.965, 4.419], [8.777, 4.477, 4.972], [0.957, 8.666, 5.841], [0.993, 9.307, 9.658], [5.538, 4.721, 3.172], [3.152, 8.07, 3.153], [1.295, 5.804, 1.171], [8.009, 7.23, 7.137], [3.782, 1.337, 4.414]]}}, "structure_relaxed_by_dft": {"cubic_cell_side_angstrom": 10.304, "positions_angstrom": {"O": [[10.239, 0.121, 1.366], [6.21, 7.962, 6.278], [9.013, 9.051, 5.407], [3.723, 2.288, 0.454], [3.471, 0.397, 2.478], [5.369, 0.309, 0.761], [9.613, 1.964, 5.063], [8.093, 0.921, 2.666], [2.281, 5.849, 7.659], [5.903, 1.134, 5.487], [1.941, 7.105, 4.762], [7.777, 4.2, 2.917], [5.724, 3.01, 7.221], [5.559, 8.362, 9.504], [6.378, 6.078, 0.743], [8.922, 2.489, 8.103], [8.105, 6.98, 9.275], [6.937, 8.768, 3.937], [4.472, 7.97, 1.23], [0.084, 4.773, 3.032], [3.126, 9.632, 9.955], [1.001, 7.033, 9.581], [0.017, 7.113, 7.15], [1.312, 8.236, 1.622], [6.95, 0.765, 7.908], [9.481, 10.134, 8.456], [1.146, 9.655, 3.822], [4.147, 0.914, 7.409], [7.756, 4.341, 9.541], [9.523, 2.794, 1.438], [4.823, 5.409, 7.122], [2.994, 5.713, 2.541], [5.01, 2.425, 2.709], [4.109, 3.851, 5.079], [9.073, 5.516, 1.039], [1.851, 1.498, 6.244], [4.346, 9.209, 4.659], [8.175, 1.14, 10.284], [6.516, 4.443, 5.136], [1.709, 3.966, 0.222], [10.255, 4.808, 8.603], [1.877, 2.585, 4.04], [8.239, 4.957, 7.061], [1.961, 1.671, 8.92], [1.922, 9.653, 7.59], [8.459, 6.633, 4.77], [9.306, 8.392, 2.849], [5.115, 6.832, 3.978], [3.472, 3.73, 8.604], [0.607, 3.994, 5.793], [4.142, 6.076, 9.614]], "Si": [[2.513, 0.852, 7.616], [8.808, 4.095, 8.306], [9.161, 4.227, 2.096], [5.31, 4.175, 6.167], [4.407, 1.38, 1.59], [8.959, 1.256, 1.385], [3.677, 5.284, 8.261], [2.643, 2.937, 9.768], [8.422, 1.011, 8.682], [8.426, 8.106, 4.176], [4.586, 9.335, 0.153], [5.692, 1.399, 7.077], [5.596, 8.159, 4.82], [0.771, 6.168, 8.227], [5.203, 7.022, 0.079], [0.362, 9.237, 2.485], [7.845, 5.79, 10.272], [0.847, 2.455, 5.281]], "Y": [[7.902, 0.647, 4.701], [2.144, 4.953, 4.432], [8.795, 4.492, 4.992], [0.962, 8.659, 5.832], [1.009, 9.289, 9.677], [5.52, 4.686, 3.199], [3.17, 8.025, 3.16], [1.292, 5.809, 1.177], [8.032, 7.281, 7.141], [3.755, 1.337, 4.385]]}}, "run_times": ["a learned potential's quench at 7 K/ps in LAMMPS, 4 melts to a run, 4 runs (401 atoms): 2,940 to 3,032 s each on 4 vCPUs (Intel Xeon).", "a learned potential's quench of 6 small cells in LAMMPS (84 atoms): 239 s on 4 vCPUs (AMD EPYC).", "r²SCAN relaxation, 6 runs (76 to 84 atoms): 19 to 75 s each on 16 vCPUs (AMD EPYC, Intel Xeon).", "r²SCAN single point, 6 runs (76 to 84 atoms): 7 to 18 s each on 16 vCPUs (AMD EPYC, Intel Xeon).", "HSE06 single point, 6 runs (76 to 84 atoms): 10 to 42 s each on 16 vCPUs (AMD EPYC, Intel Xeon)."]}